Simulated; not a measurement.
{"material": "P6₃/mmc Zr₂InN(0001) on P-4m2 InGaAs₂(112) [zincblende (110)]", "family": "metals on semiconductors and insulators", "design": {"substrate": "InGaAs2", "film": "Zr2InN", "fit": 1}, "method": "One abrupt interface between two stoichiometric slabs in vacuum, at 0 K, with the film strained to the substrate. Indices are on the axes of each space group's standard setting. Each crystal was relaxed beforehand in r²SCAN+rVV10 in VASP. The learned potential PET-MAD ranked its faces and endings, and with D3 chose the arrangement, and but for magnetic metals and some other magnets set the film's thinning and inner displacements and each slab's far face, which DFT holds as they are. r²SCAN+rVV10 in our DFT code (PAW, 480 eV, dipole correction) relaxed up to 6 Å on each side of the interface, and the same atoms of each slab alone, for up to three pairs of endings. The values are those of the pair with the highest work of separation less the cost of its two cuts, which is the potential's less what the bare slabs gain in DFT. Band edges are those of the unstrained bulk crystals in HSE06, plus any spin–orbit shift from r²SCAN in VASP, lined up by the atoms' potentials in each slab's middle, and followed to the interface along any field there.", "check_against_measurements": {"summary": "The barriers were compared with published measurements on 249 pairs, whatever face was measured and with a pair's two barriers related by its measured gap, and were 0.45 eV off for electrons and 0.53 for holes (root mean square), with the largest misses on wide gaps. Their differences between two substrates under one metal beat predicting none, though for electrons only narrowly without the gaps of over 5 eV, but those between two metals on one substrate didn't: they were 0.44 eV off against 0.38, though 70% of those measured at 0.2 eV or more had the right sign. The works were compared with those of 62 pairs, mostly from liquid drops on ceramics or glass and then raised by 28% (the median by which the solid metals' calculated surface energies exceed their liquids' measured surface tensions), and were 0.76 J/m² too high on average, most of all on nitrides, SiC and diamond, and their differences were worse than predicting none (1.04 against 0.54 J/m²). The dipole is unchecked. Where two metals' barriers were calculated to differ by 0.65 eV or more, the measured difference was typically a third of that, so a ranking of metals is the calculation's, and may not hold in real contacts. The 25 electron barriers that were calculated at 0.6 eV or less, with 1.5 eV or more for holes, were 0.5 eV too low on average. About a fifth of the library was added after this comparison: most of its magnets, ordered alloys and semimetals, every crystal of over 24 atoms, and those with Pr, Nd or a noble gas. Eleven electron barriers with those metals, seven of them Cr's, were then 0.77 eV off, or 0.43 without Cr on BN, which was 2.2 eV too low. Three more were stopped unfinished.", "properties": {"electron barrier": {"bar": "missed, with an error in a change of substrate of 0.63 eV, against a bar of 0.40 and 1.31 for predicting no change", "least_change_taken_as_resolved": "0.65 eV"}, "hole barrier": {"bar": "missed, with an error in a change of substrate of 0.80 eV, against a bar of 0.40 and 1.71 for predicting no change", "least_change_taken_as_resolved": "0.8 eV"}}, "failed": {"a barrier's change between two metals on one substrate": "an error of 0.44 eV, against a bar of 0.40 and 0.38 for predicting no change", "work of separation": "an error in a change of 1.04 J/m², against a bar of 0.45 and 0.54 for predicting no change"}}, "known_limit": "Against measurements of liquid metals on crystals with a gap, this method's works of separation did worse than predicting no change. They are those of ideal, clean faces, and can be many times the measured ones, above all on diamond, SiC and nitrides.", "warnings": ["InGaAs₂ is a small ordered cell, which stands for a crystal whose mixed atoms are usually disordered. Its gap and band edges may differ from a random one's by a few tenths of an eV.", "Nothing tests how far the two crystals would react in time, or whether this interface could be grown. Other faces, endings or oxygen contents can give very different values."], "caution": "Some of these results are doubtful; see the notes after them.", "substrate": {"formula": "InGaAs2", "space_group": "P-4m2", "lattice_lengths_A": [4.129, 4.129, 5.929], "face": "(112)", "cells_in_the_ending": 1, "outer_planes_before_relaxing": "InGaAs₂, InGaAs₂ at 2.2 Å", "on_the_relaxed_bare_face": "each element's outermost atom lies at a depth of 0.0 Å for As, 0.7 Å for In and 0.8 Å for Ga", "hse06_gap_eV": 0.56, "r2scan_rvv10_gap_without_spin_orbit_coupling_eV": 0.33, "spin_orbit_coupling_included": true, "bare_ionisation_energy_eV": 5.04, "bare_electron_affinity_eV": 4.49}, "film": {"formula": "Zr2InN", "space_group": "P6_3/mmc", "lattice_lengths_A": [3.285, 3.285, 14.876], "face": "(0001)", "cells_in_the_ending": 1, "outer_planes_before_relaxing": "Zr, N at 1.3 Å, Zr at 2.5 Å", "on_the_relaxed_bare_face": "each element's outermost atom lies at a depth of 0.0 Å for Zr, 1.2 Å for N and 4.9 Å for In", "note": "The lattice lengths are the unstrained crystal's, and the bare levels the strained film's.", "bare_work_function_eV": 4.62}, "fit": "10 cells of Zr₂InN(0001) on 2 of InGaAs₂(112), with [1-100] along [1-10], in 97.2 Å² and 168 atoms; the film is strained by +2.6% and +1.3% in the plane and −1.6% along its normal", "values": {"electron_barrier_eV": -0.31, "hole_barrier_eV": 0.87, "work_of_separation_J_per_m2": 2.83, "shortest_distance_across_A": 2.63, "interface_dipole_eV": 0.45}, "standard_errors": {"electron_barrier_eV": 0.31, "hole_barrier_eV": 0.31, "interface_dipole_eV": 0.31}, "definitions": {"electron_barrier_eV": "The substrate's conduction edge less the Fermi level.", "hole_barrier_eV": "The Fermi level less the substrate's valence edge.", "work_of_separation_J_per_m2": "The energy to part the interface into two relaxed slabs, with the film still strained.", "shortest_distance_across_A": "The shortest distance between an atom of the substrate and one of the film.", "interface_dipole_eV": "How far joining raises the film's levels against the substrate's, from where a common vacuum level puts them.", "standard_errors": "Rough allowances for tied endings, a field in a slab, charge in r²SCAN's bands or a semimetal's gap on the k-mesh. They aren't statistical, and leave out the method's own error."}, "search": ["the learned potential PET-MAD, with D3's dispersion, relaxed 32 placings of 2 pairs of endings, and has a work of separation of 2.73 J/m² for this one", "InGaAs₂ ends, before relaxing and in one cell of its face, in InGaAs₂, InGaAs₂ at 2.2 Å", "Zr₂InN ends, before relaxing and in one cell of its face, in Zr, N at 1.3 Å, Zr at 2.5 Å", "InGaAs₂'s indices are on its ordered cell's axes, and its (112) is the (110) face of its parent zincblende"], "other_endings": ["in the same DFT with Zr₂InN ending in In, Zr at 2.5 Å, which ranks 1.50 J/m² behind: electron barrier 0.21 eV, hole barrier 0.35 eV, dipole −0.64 eV and work of separation 1.35 J/m², with a bare work function of 4.05 eV for Zr₂InN and In–As nearest across (its joined cell's furthest atom, of In, moved 0.29 Å; less sure, for charge in r²SCAN's own bands)"], "bonding": "shortest distance across 2.63 Å (Zr–As, the film's atom first); contacts within 1.17 times their covalent radii and 0.7 Å of both atoms' shortest: Zr–As 12.3 per nm² at 2.63–2.96 Å, Zr–Ga 5.1 per nm² at 2.69–3.12 Å, Zr–In 6.2 per nm² at 2.82–3.38 Å", "structure": {"cell_A": [[5.839, 0.0, 0.0], [0.0, 16.643, 0.0], [0.0, 0.0, 50.4]], "symbols": "As In Ga As As In Ga As As In Ga As As In Ga As As In Ga As As In Ga As As In Ga As As In Ga As As In Ga As As In Ga As As In Ga As As In Ga As As In Ga As As In Ga As As In Ga As As In Ga As As In Ga As As In Ga As As In Ga As As In Ga As As In Ga As As In Ga As In Zr N Zr In Zr N Zr In Zr N Zr In Zr N Zr In Zr N Zr In Zr N Zr In Zr N Zr In Zr N Zr In Zr N Zr In Zr N Zr In Zr N Zr In Zr N Zr In Zr N Zr In Zr N Zr In Zr N Zr In Zr N Zr In Zr N Zr In Zr N Zr In Zr N Zr In Zr N Zr", "substrate_atoms": 88, "positions_from_the_learned_potential_A": [[4.31, 1.68, 7.37], [5.43, 3.92, 8.11], [5.42, 8.0, 8.17], [4.08, 6.08, 7.53], [1.47, 7.96, 9.71], [2.94, 1.8, 9.64], [2.93, 5.97, 9.72], [1.48, 3.97, 9.88], [4.37, 5.92, 11.76], [5.82, 8.09, 11.88], [5.82, 3.9, 11.87], [4.33, 1.92, 11.9], [1.46, 3.85, 13.85], [2.92, 6.02, 13.93], [2.92, 1.86, 13.93], [1.46, 8.18, 14.02], [4.38, 1.8, 15.93], [5.84, 3.97, 16.01], [-0.0, 8.13, 16.01], [4.38, 6.13, 16.1], [1.46, 8.08, 18.01], [2.92, 1.92, 18.09], [2.92, 6.08, 18.09], [1.46, 4.09, 18.18], [4.38, 6.03, 20.09], [-0.0, 8.19, 20.17], [5.84, 4.03, 20.17], [4.38, 2.04, 20.26], [1.46, 3.98, 22.17], [2.92, 6.15, 22.25], [2.92, 1.98, 22.25], [1.46, 8.31, 22.34], [4.42, 1.93, 24.25], [5.83, 4.09, 24.33], [5.72, 8.23, 24.22], [4.31, 6.23, 24.49], [1.21, 8.16, 26.23], [3.05, 1.99, 26.45], [2.77, 6.24, 26.45], [1.51, 4.13, 26.47], [3.4, 6.46, 28.83], [0.69, 16.44, 28.46], [0.69, 3.88, 28.72], [4.33, 1.83, 28.79], [4.31, 10.0, 7.37], [5.43, 12.24, 8.11], [5.42, 16.32, 8.17], [4.08, 14.4, 7.53], [1.47, 16.28, 9.71], [2.94, 10.12, 9.64], [2.93, 14.29, 9.72], [1.48, 12.29, 9.88], [4.37, 14.24, 11.76], [5.82, 16.42, 11.88], [5.82, 12.22, 11.87], [4.33, 10.24, 11.9], [1.46, 12.17, 13.85], [2.92, 14.34, 13.93], [2.92, 10.18, 13.93], [1.46, 16.5, 14.02], [4.38, 10.13, 15.93], [5.84, 12.29, 16.01], [-0.0, 16.45, 16.01], [4.38, 14.46, 16.1], [1.46, 16.4, 18.01], [2.92, 10.24, 18.09], [2.92, 14.4, 18.09], [1.46, 12.41, 18.18], [4.38, 14.35, 20.09], [-0.0, 16.52, 20.17], [5.84, 12.35, 20.17], [4.38, 10.36, 20.26], [1.46, 12.3, 22.17], [2.92, 14.47, 22.25], [2.92, 10.31, 22.25], [1.46, 16.63, 22.34], [4.35, 10.26, 24.29], [0.02, 12.4, 24.33], [5.83, 16.57, 24.26], [4.45, 14.56, 24.41], [1.6, 16.48, 26.13], [2.8, 10.25, 26.39], [3.09, 14.54, 26.43], [1.59, 12.58, 26.43], [4.21, 14.62, 28.73], [5.83, 8.16, 28.5], [0.82, 12.72, 28.69], [3.52, 10.15, 28.9], [4.14, 11.51, 43.03], [5.13, 13.19, 40.57], [0.26, 11.53, 39.37], [4.15, 11.53, 38.13], [5.13, 13.2, 35.7], [4.15, 11.55, 33.3], [0.26, 11.54, 32.12], [5.11, 13.2, 30.85], [4.14, 14.84, 43.03], [5.13, 16.52, 40.57], [0.26, 14.86, 39.37], [4.15, 14.86, 38.13], [5.13, 16.53, 35.7], [4.12, 14.87, 33.26], [0.23, 14.85, 32.0], [5.02, 16.53, 30.8], [1.22, 13.18, 43.03], [2.21, 14.86, 40.57], [3.18, 13.2, 39.37], [1.23, 13.2, 38.13], [2.21, 14.86, 35.7], [1.22, 13.21, 33.29], [3.15, 13.18, 32.03], [2.21, 14.81, 30.75], [4.14, 1.53, 43.03], [5.13, 3.21, 40.57], [0.26, 1.55, 39.37], [4.15, 1.55, 38.13], [5.13, 3.21, 35.7], [4.12, 1.52, 33.27], [0.25, 1.55, 32.01], [5.14, 3.22, 30.92], [1.22, 16.51, 43.03], [2.21, 1.54, 40.57], [3.18, 16.52, 39.37], [1.23, 16.52, 38.13], [2.21, 1.55, 35.7], [1.21, 16.52, 33.22], [3.11, 16.53, 31.98], [2.22, 1.61, 30.74], [4.14, 4.86, 43.03], [5.13, 6.54, 40.57], [0.26, 4.87, 39.37], [4.15, 4.87, 38.13], [5.13, 6.54, 35.7], [4.15, 4.86, 33.3], [0.29, 4.87, 32.14], [5.16, 6.5, 30.87], [1.22, 3.19, 43.03], [2.21, 4.87, 40.57], [3.18, 3.21, 39.37], [1.23, 3.21, 38.13], [2.21, 4.88, 35.7], [1.24, 3.19, 33.3], [3.16, 3.21, 32.05], [2.2, 4.91, 30.83], [4.14, 8.19, 43.03], [5.13, 9.87, 40.57], [0.26, 8.2, 39.37], [4.15, 8.2, 38.13], [5.13, 9.87, 35.7], [4.15, 8.19, 33.31], [0.27, 8.19, 32.13], [5.18, 9.87, 30.91], [1.22, 6.52, 43.03], [2.21, 8.2, 40.57], [3.18, 6.54, 39.37], [1.23, 6.54, 38.13], [2.21, 8.2, 35.7], [1.26, 6.55, 33.29], [3.21, 6.54, 32.12], [2.25, 8.22, 30.76], [1.22, 9.85, 43.03], [2.21, 11.53, 40.57], [3.18, 9.87, 39.37], [1.23, 9.87, 38.13], [2.21, 11.53, 35.7], [1.26, 9.85, 33.31], [3.21, 9.86, 32.14], [2.17, 11.5, 30.86]], "relaxed_positions_A": [[4.31, 1.68, 7.37], [5.43, 3.92, 8.11], [5.42, 8.0, 8.17], [4.08, 6.08, 7.53], [1.47, 7.96, 9.71], [2.94, 1.8, 9.64], [2.93, 5.97, 9.72], [1.48, 3.97, 9.88], [4.37, 5.92, 11.76], [5.82, 8.09, 11.88], [5.82, 3.9, 11.87], [4.33, 1.92, 11.9], [1.46, 3.85, 13.85], [2.92, 6.02, 13.93], [2.92, 1.86, 13.93], [1.46, 8.18, 14.02], [4.38, 1.8, 15.93], [5.84, 3.97, 16.01], [0.0, 8.13, 16.01], [4.38, 6.13, 16.1], [1.46, 8.08, 18.01], [2.92, 1.92, 18.09], [2.92, 6.08, 18.09], [1.46, 4.09, 18.18], [4.38, 6.03, 20.09], [0.0, 8.19, 20.17], [5.84, 4.03, 20.17], [4.38, 2.04, 20.26], [1.46, 3.98, 22.17], [2.92, 6.15, 22.25], [2.92, 1.98, 22.25], [1.46, 8.31, 22.34], [4.41, 1.92, 24.24], [5.83, 4.09, 24.33], [5.71, 8.23, 24.23], [4.3, 6.23, 24.48], [1.22, 8.18, 26.22], [3.07, 2.0, 26.48], [2.75, 6.25, 26.46], [1.51, 4.12, 26.47], [3.36, 6.43, 28.84], [0.75, 16.26, 28.49], [0.64, 3.93, 28.73], [4.27, 1.83, 28.83], [4.31, 10.0, 7.37], [5.43, 12.24, 8.11], [5.42, 16.32, 8.17], [4.08, 14.4, 7.53], [1.47, 16.28, 9.71], [2.94, 10.12, 9.64], [2.93, 14.29, 9.72], [1.48, 12.29, 9.88], [4.37, 14.24, 11.76], [5.82, 16.42, 11.88], [5.82, 12.22, 11.87], [4.33, 10.24, 11.9], [1.46, 12.17, 13.85], [2.92, 14.34, 13.93], [2.92, 10.18, 13.93], [1.46, 16.5, 14.02], [4.38, 10.13, 15.93], [5.84, 12.29, 16.01], [0.0, 16.45, 16.01], [4.38, 14.46, 16.1], [1.46, 16.4, 18.01], [2.92, 10.24, 18.09], [2.92, 14.4, 18.09], [1.46, 12.41, 18.18], [4.38, 14.35, 20.09], [0.0, 16.52, 20.17], [5.84, 12.35, 20.17], [4.38, 10.36, 20.26], [1.46, 12.3, 22.17], [2.92, 14.47, 22.25], [2.92, 10.31, 22.25], [1.46, 16.63, 22.34], [4.34, 10.26, 24.28], [0.04, 12.39, 24.35], [5.85, 16.58, 24.28], [4.48, 14.57, 24.37], [1.61, 16.49, 26.13], [2.8, 10.28, 26.42], [3.12, 14.56, 26.39], [1.61, 12.61, 26.44], [4.13, 14.63, 28.73], [5.85, 8.16, 28.52], [0.85, 12.93, 28.71], [3.49, 10.15, 28.92], [4.13, 11.5, 43.07], [5.12, 13.18, 40.61], [0.25, 11.52, 39.41], [4.14, 11.52, 38.18], [5.12, 13.19, 35.74], [4.13, 11.54, 33.32], [0.22, 11.54, 32.13], [5.08, 13.18, 30.86], [4.13, 14.83, 43.07], [5.12, 16.51, 40.61], [0.25, 14.85, 39.41], [4.14, 14.85, 38.18], [5.12, 16.51, 35.74], [4.11, 14.86, 33.28], [0.21, 14.84, 32.02], [4.98, 16.53, 30.8], [1.21, 13.17, 43.07], [2.2, 14.85, 40.61], [3.17, 13.18, 39.41], [1.22, 13.18, 38.18], [2.2, 14.85, 35.74], [1.22, 13.19, 33.29], [3.14, 13.17, 32.07], [2.2, 14.81, 30.81], [4.13, 1.52, 43.07], [5.12, 3.2, 40.61], [0.25, 1.53, 39.41], [4.14, 1.53, 38.18], [5.12, 3.2, 35.74], [4.12, 1.52, 33.29], [0.22, 1.53, 32.04], [5.11, 3.22, 30.93], [1.21, 16.5, 43.07], [2.2, 1.53, 40.61], [3.17, 16.51, 39.41], [1.22, 16.51, 38.18], [2.2, 1.54, 35.74], [1.19, 16.51, 33.26], [3.1, 16.52, 32.03], [2.21, 1.59, 30.82], [4.13, 4.85, 43.07], [5.12, 6.53, 40.61], [0.25, 4.86, 39.41], [4.14, 4.86, 38.18], [5.12, 6.53, 35.74], [4.14, 4.85, 33.32], [0.26, 4.87, 32.15], [5.15, 6.5, 30.87], [1.21, 3.18, 43.07], [2.2, 4.86, 40.61], [3.17, 3.2, 39.41], [1.22, 3.2, 38.18], [2.2, 4.86, 35.74], [1.24, 3.19, 33.31], [3.15, 3.2, 32.08], [2.2, 4.91, 30.87], [4.13, 8.17, 43.07], [5.12, 9.85, 40.61], [0.25, 8.19, 39.41], [4.14, 8.19, 38.18], [5.12, 9.86, 35.74], [4.14, 8.18, 33.32], [0.27, 8.17, 32.15], [5.18, 9.85, 30.92], [1.21, 6.51, 43.07], [2.2, 8.19, 40.61], [3.17, 6.53, 39.41], [1.22, 6.53, 38.18], [2.2, 8.19, 35.74], [1.25, 6.53, 33.3], [3.21, 6.55, 32.12], [2.28, 8.2, 30.8], [1.21, 9.84, 43.07], [2.2, 11.52, 40.61], [3.17, 9.86, 39.41], [1.22, 9.86, 38.18], [2.2, 11.52, 35.74], [1.25, 9.85, 33.3], [3.22, 9.84, 32.14], [2.16, 11.47, 30.89]], "largest_force_eV_per_A": 0.074}, "notes_on_the_results": {"warnings": ["The Fermi level has reached r²SCAN's own conduction band, whose carriers hold it back, so the barriers are less sure. The edges are read just behind the relaxed atoms.", "A negative barrier's size isn't reliable, since the edges were corrected after the charge had settled, and the k-mesh misses the band's extremum. It means that there is little or no barrier, and that the other is about the gap."]}, "run_times": ["structure search with the learned potential PET-MAD and D3 (168 atoms): 337 s on 16 vCPUs (AMD EPYC).", "r²SCAN+rVV10 potentials and edges of a bulk crystal in our DFT code (4 atoms): 6 s on 16 vCPUs (AMD EPYC).", "HSE06 band edges of a bulk crystal in our DFT code (4 atoms): 7 s on 16 vCPUs (AMD EPYC).", "r²SCAN+rVV10 relaxation of a slab in our DFT code, 5 runs (80 to 168 atoms): 116 to 1,622 s each on 16 vCPUs (AMD EPYC, Intel Xeon).", "r²SCAN+rVV10 single point of a slab in our DFT code, 2 runs (168 atoms): 347 to 391 s each on 60 vCPUs (Intel Xeon).", "r²SCAN+rVV10 single point of a slab in our DFT code, 3 runs (80 to 88 atoms): 29 to 160 s each on 16 vCPUs (AMD EPYC, Intel Xeon)."]}